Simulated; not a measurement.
{"formula": "La3Pt4Ga4", "space_group": "Immm", "property": "Bader charges", "method": {"name": "r²SCAN, with Bader's analysis of the density", "program": "our DFT code", "known_error": "In our tests on over 100 crystals, our DFT code's and VASP's mean charges of an element differed by 0.01 e in the median, and by about 0.3 e at most, in perchlorates, where our DFT code's match a calculation with all the electrons."}, "notes": ["Sites are numbered by element in the order of the structure's list, and are given only where an element's atoms differ by 0.05 e or more.", "A Bader charge is not an oxidation state: in a salt it's usually smaller, and in an alloy it also counts how the atoms share the space.", "Our own script averages the atoms' charges, and gives any maximum of the density on a bond between two like atoms of a non-metal or metalloid to those atoms.", "Electrons between the atoms, as in an electride, count as an atom's unless the density has a maximum there.", "The values leave out spin–orbit coupling."], "values": {"mean_charges_e": {"La": 1.56, "Pt": -1.45, "Ga": 0.28}, "charges_of_unlike_sites_e": {"La1": 1.62, "La2": 1.53, "Pt1": -1.42, "Pt2": -1.49}, "mean_basin_volumes_Å3": {"La": 20.5, "Pt": 25.6, "Ga": 15.3}}, "structure": {"cell": {"a": 4.233, "b": 7.364, "c": 14.448}, "sites": [["La", "2a", 0, 0, 0], ["La", "4j", 0.5, 0, 0.3752], ["Pt", "4h", 0, 0.2082, 0.5], ["Pt", "4i", 0, 0, 0.2157], ["Ga", "8l", 0, 0.3065, 0.3251]], "relaxed_in": "r²SCAN", "starting_structure": "a guess, made by putting other elements into another crystal's structure, and relaxing or resizing it with learned potentials"}, "ground_state": {"method": "r²SCAN", "program": "our DFT code", "energy_above_hull_meV_per_atom": 0, "magnetic_order": "none"}, "run_times": {"this_property": ["Our DFT code, r²SCAN single point with Bader charges (11 atoms, 432 k-points): 47 s on 4 vCPUs (AMD EPYC)."]}}